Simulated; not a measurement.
{"formula": "Ba3ThF10", "space_group": "Cmcm", "property": "effective masses", "method": {"name": "r²SCAN without spin–orbit coupling or phonons, as the bare bands' conductivity masses, averaged over each edge's carriers at 300 K", "program": "The DFT code and BoltzTraP2 26.3.1"}, "notes": ["A carrier's mass is the harmonic mean over directions.", "The distance to the next band is the least at one k-point, among the states within 0.1 eV of the edge.", "A density-of-states mass gives the effective density of states at 300 K, and can lie under the conductivity mass where a band isn't parabolic.", "Values are capped at 50 mₑ. A heavier mass is only rough, and the interpolation's noise can make it far too light.", "In reality an actinide's 5f bands are much changed by spin–orbit coupling and by correlation, which are left out, so the figures for any edge that is made of them are only a rough guide.", "Coordinates of k are in the reciprocal axes of the conventional cell.", "The remaining notes are on the crystal's structure and ground state.", "The gap of a halide in r²SCAN is typically 25 to 35% too narrow, by our tests.", "With spin–orbit coupling a gap in r²SCAN is usually too narrow, so it needn't be nearer the real one than the gap without."], "caution": "Some of these results are doubtful; see the notes after them.", "structure": {"cell": {"a": 11.149, "b": 13.561, "c": 6.36}, "sites": [["Ba", "4c", 0, 0.1082, 0.25], ["Ba", "8g", 0.218, 0.3918, 0.25], ["Th", "4c", 0, 0.6804, 0.25], ["F", "8e", 0.1353, 0, 0], ["F", "8f", 0, 0.4022, 0.0564], ["F", "8g", 0.1743, 0.5881, 0.25], ["F", "16h", 0.1246, 0.2239, 0.5264]], "relaxed_in": "r²SCAN", "starting_structure": "a guess, made by putting other elements into another crystal's structure, and relaxing or resizing it with learned potentials"}, "values": {"electron_mass_mₑ": 2.3, "electron_masses_by_direction_mₑ": {"along c": 1.9, "along b": 2.2, "along a": 3.1}, "electron_density_of_states_mass_mₑ": 1.6, "effective_density_of_conduction_states_at_300_K_per_cm3": 5e+19, "conduction_bottom_at": "Γ", "distance_to_the_next_conduction_band_eV": 0.01, "hole_mass_mₑ": 5.0, "hole_masses_by_direction_mₑ": {"along c": 1.7, "along b": "over 50", "along a": "over 50"}, "hole_density_of_states_mass_mₑ": 9.5, "effective_density_of_valence_states_at_300_K_per_cm3": 7.4e+20, "valence_top_at": "Γ", "distance_to_the_next_valence_band_eV": 0.03}, "ground_state": {"method": "r²SCAN", "program": "dft", "energy_above_hull_meV_per_atom": 0, "magnetic_order": "none"}, "notes_on_the_results": {"notes": ["Holes, whose edge lies at Γ: 1.70 mₑ along c, 140 along b and 200 along a, with a harmonic mean of 4.99. Their density-of-states mass, with all bands and valleys, is 9.51 mₑ. At the edge's own wavevector, the next band lies 0.05 eV lower. Among the states within 0.1 eV of the edge, that vertical distance falls to about 0.03 eV.", "With spin–orbit coupling the valence top is at the zone-boundary point k = (0.5, 0.5, 0), so the holes' masses may differ from these."], "on_the_method": {"known_error": "We have no test on bands as narrow as its holes', whose masses depend strongly on the functional, and whose real carriers often hop as small polarons."}}, "run_times": {"this_property": ["r²SCAN single point with band energies, 5 runs (28 atoms, 24 k-points): from 31 s (bands at 27 k-points) to 77 s (bands at 320 k-points) on 16 vCPUs (Intel Xeon), summing to 4.5 min.", "BoltzTraP2, band interpolation and Boltzmann transport (28 atoms, 24 bands, 363 irreducible k-points): 5 s on 4 vCPUs (AMD EPYC).", "Together these used 72 vCPU-minutes."]}}